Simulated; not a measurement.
{"series": "Thermal ALD from NiCl2 and Al(CH3)3", "what_changes": "the film or its face", "about": "These values are gathered from the members' own records, and the series may have further members that aren't given here. A pair of members is compared in the methods that have both. The methods disagree on it if two put it in opposite orders, each by more than any stated margin, and it's otherwise too close to tell if one is within that margin. Signs are counted likewise. A percentage is null where the mean size is within the margin. Agreement between methods doesn't show that they're right.", "quantities": [{"quantity": "the lowest temperature at which the precursor by itself goes on depositing its metal, or a carbide, nitride, oxide or phosphide of it, in K", "methods_and_checks": ["Our own mean-field simulations of thermal ALD on one face of the film, every 25 °C from 50 to 650 °C, with rate constants from plane-wave DFT: rev-vdW-DF2's structures and vibrations, and each functional's single points. Doses are 10 Pa of the precursor for 2 s and 100 Pa of each co-reactant for 10 s. optB88-vdW is close kin to rev-vdW-DF2, and RPBE has no dispersion, which can give a molecule a false barrier to landing. The model has only the film's own surface and buries free carbon only where a quantity says so, so it can miss the decomposition that ends a real window. It assumes that by-products never return, so that an uphill cycle can run, that a dose of Si or B limits itself, and that just one layer of a compound film can react in a cycle, and mixes freely. It also assumes that H and a co-reactant's own species don't crowd the precursor's, though in DFT's layers they do. Many windows rest on that, so a note gives rev-vdW-DF2's value with shared crowding where it differs. Each cycle has its own list of steps, whose choice can change a carbon-bearing precursor's growth hundreds of times, and decide whether there is any. A full layer can jam, since a step's products need their whole size in it, which can give a false lack of growth. Growth can be very sensitive to those sizes: making one residue 7% smaller cut one cycle's a hundredfold, and giving fragments that differ only in H their own sizes, in place of one, moved some onsets by over 200 K, in several functionals alike. Growth counts as the film's where it's near its composition, the precursor doesn't go on depositing with its residues, and no one foreign solid stays favoured, with over one atom a nm² of its foreign elements on the face, through all the doses (in unlimited growth, the precursor's) of the last cycle, or of most of the last ones where they swing. One usually is after some dose, so a real film may be impure. Growth doesn't count as self-limited where a longer dose of the precursor, or of a co-reactant with Al or Zn, was found to raise the deposit steeply, to several layers. All four functionals put every checked deposition from a halide, a carbonyl or RuO4 too far uphill, by about half of its enthalpy's mean size, so a lack of growth, or etching, may be false even where they agree. This model missed our pass mark against published processes (70% of each outcome right, and temperatures within 50 K, better than guessing their median and 75% in order). So did an earlier version, whose cases guided its changes. It ran at its own doses, on flat faces, and is fitted to no case, but wasn't built blind to any. Growth counted, self-limited or not, at any temperature that the paper tried, unless one foreign solid stayed favoured. The figures are rev-vdW-DF2's. Its new cases are too few for a pass. Of 6 processes that grew the metal, it grew it in 3, but all of those are just old cases with one more dose. In 6 that grew an oxide or a nitride, it grew no metal, but nothing else either. For 7 precursors, its temperatures of decomposition were a mean 219 K from the published ones (42% of the absolute temperature; +162 K with its sign), or 120 K (23%; +40 K) if their carbon can become graphite, against 85 K for guessing their median. Many of the published ones are only upper bounds, and one is disputed. On the old cases, which are no test of the changes, it grew the metal in 19 of the 24 that did (RPBE in 4, and rev-vdW-DF2 in 2 if every adsorbate crowds every other), and wrongly in 3 of the 11 that didn't. It was off by 78 K (16%; +58 K) in 18 lowest reported temperatures of growth, against 47 K for guessing, and by 267 K (50%; +255 K) in 8 of decomposition, or 126 K (24%; +37 K) with graphite, against 86 K. Temperatures outside 50 to 650 °C count as those ends, and without graphite 9 of the 15 precursors didn't decompose below 650 °C. Most of the processes that grew the metal burn the ligands of Ru, Rh or Ir, and none confirms the model's growth from a chloride, or of a silicide or an aluminide. The model also missed our pass mark on published processes for Co, Cu, Ni, Pt, W and four nitrides, with no silicide or aluminide among them. They were listed beforehand, but the model was then changed after runs on closely related cycles, and a few weren't calculated. In rev-vdW-DF2 it grew the metal in 13 of 15 that did (7 if every adsorbate crowds every other, and 4 in RPBE), though two of those were only a Cu precursor's own decomposition. The count stayed at 13 until more of nitrogen's steps were added, which made it 14, but that came after these results had been seen, so the gain is no test. It grew the metal in just 2 of 12 more that had been set aside as poorer tests. It grew a conducting nitride in 2 of 10 that did, and only from 450 °C. Of 28 that gave an oxide, another nitride or nothing, it wrongly grew the conductor in 11 (4 with that crowding), and nothing in 14. With O₂ or O₃ as the only co-reactant, all 12 processes of Co, Cu, Ni and W really gave oxides, but it gave the metal in 7. It was off by a mean 122 K (23% of the absolute temperature; +89 K with its sign) in 11 lowest reported temperatures of growth, most of all on the nitrides, against 79 K for guessing their median. In 11 temperatures of decomposition, many only bounds and none on Cu or Ni, it was off by 264 K (51%; +264 K), or 135 K (26%; +84 K) with graphite, against 66 K. Those figures count as 650 °C the 2 that didn't grow below that, and the 7 that didn't decompose (1 with graphite)."], "members": [{"member": "Ni(111)", "note": "For this halide the functionals may err downhill. rev-vdW-DF2's enthalpy of NiCl2(g) → Ni(s) + Cl2(g) at 25 °C is 0.29 eV, 63% under CCSD(T)'s 0.78 (which uses the metal's measured sublimation), and optB88-vdW's is near it. So their growth, above all by the precursor alone, may be false or begin too cold. In rev-vdW-DF2 NiCl2's dose is over 10,000 times its vapour pressure at 50 to 275 °C, so it would probably just condense there. The model doesn't let it, so any growth there may be false.", "rev-vdW-DF2": 598.0, "r²SCAN+rVV10": 923.0, "optB88-vdW": 623.0, "RPBE": 923.0}, {"member": "NiAl(100)", "note": "For this halide the functionals may err downhill. rev-vdW-DF2's enthalpy of NiCl2(g) → Ni(s) + Cl2(g) at 25 °C is 0.29 eV, 63% under CCSD(T)'s 0.78 (which uses the metal's measured sublimation), and optB88-vdW's is near it. So their growth, above all by the precursor alone, may be false or begin too cold. Any metal from the precursor by itself grows at this compound face's rates, though it would soon cover the face, so such growth may be false. In rev-vdW-DF2 NiCl2's dose is over 10,000 times its vapour pressure at 50 to 275 °C, so it would probably just condense there. The model doesn't let it, so any growth there may be false.", "rev-vdW-DF2": 523.0, "r²SCAN+rVV10": 923.0, "optB88-vdW": 573.0, "RPBE": 898.0}, {"member": "NiAl(110)", "note": "For this halide the functionals may err downhill. rev-vdW-DF2's enthalpy of NiCl2(g) → Ni(s) + Cl2(g) at 25 °C is 0.29 eV, 63% under CCSD(T)'s 0.78 (which uses the metal's measured sublimation), and optB88-vdW's is near it. So their growth, above all by the precursor alone, may be false or begin too cold. Any metal from the precursor by itself grows at this compound face's rates, though it would soon cover the face, so such growth may be false. In rev-vdW-DF2 NiCl2's dose is over 10,000 times its vapour pressure at 50 to 275 °C, so it would probably just condense there. The model doesn't let it, so any growth there may be false.", "rev-vdW-DF2": 623.0, "r²SCAN+rVV10": 923.0, "optB88-vdW": 648.0, "RPBE": 923.0}, {"member": "Ni₂Al₃(10-11)", "note": "For this halide the functionals may err downhill. rev-vdW-DF2's enthalpy of NiCl2(g) → Ni(s) + Cl2(g) at 25 °C is 0.29 eV, 63% under CCSD(T)'s 0.78 (which uses the metal's measured sublimation), and optB88-vdW's is near it. So their growth, above all by the precursor alone, may be false or begin too cold. Any metal from the precursor by itself grows at this compound face's rates, though it would soon cover the face, so such growth may be false. In rev-vdW-DF2 NiCl2's dose is over 10,000 times its vapour pressure at 50 to 275 °C, so it would probably just condense there. The model doesn't let it, so any growth there may be false.", "rev-vdW-DF2": 473.0, "r²SCAN+rVV10": 923.0, "optB88-vdW": 573.0, "RPBE": 898.0}], "agreement": {"margin": 25.0, "all methods but RPBE": {"on_each_member's_sign": {"agree": 4, "disagree": 0}, "on_each_pair's_order": {"agree": 0, "disagree": 0, "too_close_to_tell": 6}}, "all methods": {"on_each_member's_sign": {"agree": 4, "disagree": 0}, "on_each_pair's_order": {"agree": 0, "disagree": 0, "too_close_to_tell": 6}}, "r²SCAN+rVV10 against rev-vdW-DF2": {"on_each_member's_sign": {"agree": 4, "disagree": 0}, "on_each_pair's_order": {"agree": 0, "disagree": 0, "too_close_to_tell": 6}, "mean_difference": 369.0, "mean_absolute_difference_as_percent_of_the_mean_size": 66.5, "mean_absolute_difference_in_changes_between_members_as_percent_of_their_mean_size": 100.0}, "optB88-vdW against rev-vdW-DF2": {"on_each_member's_sign": {"agree": 4, "disagree": 0}, "on_each_pair's_order": {"agree": 4, "disagree": 0, "too_close_to_tell": 2}, "mean_difference": 50.0, "mean_absolute_difference_as_percent_of_the_mean_size": 9.0, "mean_absolute_difference_in_changes_between_members_as_percent_of_their_mean_size": 47.6}, "RPBE against rev-vdW-DF2": {"on_each_member's_sign": {"agree": 4, "disagree": 0}, "on_each_pair's_order": {"agree": 0, "disagree": 0, "too_close_to_tell": 6}, "mean_difference": 356.0, "mean_absolute_difference_as_percent_of_the_mean_size": 64.3, "mean_absolute_difference_in_changes_between_members_as_percent_of_their_mean_size": 81.0}}}, {"quantity": "the width of the film's window of self-limited growth up to 400 °C, in K (25 for each temperature in it)", "methods_and_checks": ["Our own mean-field simulations of thermal ALD on one face of the film, every 25 °C from 50 to 650 °C, with rate constants from plane-wave DFT: rev-vdW-DF2's structures and vibrations, and each functional's single points. Doses are 10 Pa of the precursor for 2 s and 100 Pa of each co-reactant for 10 s. optB88-vdW is close kin to rev-vdW-DF2, and RPBE has no dispersion, which can give a molecule a false barrier to landing. The model has only the film's own surface and buries free carbon only where a quantity says so, so it can miss the decomposition that ends a real window. It assumes that by-products never return, so that an uphill cycle can run, that a dose of Si or B limits itself, and that just one layer of a compound film can react in a cycle, and mixes freely. It also assumes that H and a co-reactant's own species don't crowd the precursor's, though in DFT's layers they do. Many windows rest on that, so a note gives rev-vdW-DF2's value with shared crowding where it differs. Each cycle has its own list of steps, whose choice can change a carbon-bearing precursor's growth hundreds of times, and decide whether there is any. A full layer can jam, since a step's products need their whole size in it, which can give a false lack of growth. Growth can be very sensitive to those sizes: making one residue 7% smaller cut one cycle's a hundredfold, and giving fragments that differ only in H their own sizes, in place of one, moved some onsets by over 200 K, in several functionals alike. Growth counts as the film's where it's near its composition, the precursor doesn't go on depositing with its residues, and no one foreign solid stays favoured, with over one atom a nm² of its foreign elements on the face, through all the doses (in unlimited growth, the precursor's) of the last cycle, or of most of the last ones where they swing. One usually is after some dose, so a real film may be impure. Growth doesn't count as self-limited where a longer dose of the precursor, or of a co-reactant with Al or Zn, was found to raise the deposit steeply, to several layers. All four functionals put every checked deposition from a halide, a carbonyl or RuO4 too far uphill, by about half of its enthalpy's mean size, so a lack of growth, or etching, may be false even where they agree. This model missed our pass mark against published processes (70% of each outcome right, and temperatures within 50 K, better than guessing their median and 75% in order). So did an earlier version, whose cases guided its changes. It ran at its own doses, on flat faces, and is fitted to no case, but wasn't built blind to any. Growth counted, self-limited or not, at any temperature that the paper tried, unless one foreign solid stayed favoured. The figures are rev-vdW-DF2's. Its new cases are too few for a pass. Of 6 processes that grew the metal, it grew it in 3, but all of those are just old cases with one more dose. In 6 that grew an oxide or a nitride, it grew no metal, but nothing else either. For 7 precursors, its temperatures of decomposition were a mean 219 K from the published ones (42% of the absolute temperature; +162 K with its sign), or 120 K (23%; +40 K) if their carbon can become graphite, against 85 K for guessing their median. Many of the published ones are only upper bounds, and one is disputed. On the old cases, which are no test of the changes, it grew the metal in 19 of the 24 that did (RPBE in 4, and rev-vdW-DF2 in 2 if every adsorbate crowds every other), and wrongly in 3 of the 11 that didn't. It was off by 78 K (16%; +58 K) in 18 lowest reported temperatures of growth, against 47 K for guessing, and by 267 K (50%; +255 K) in 8 of decomposition, or 126 K (24%; +37 K) with graphite, against 86 K. Temperatures outside 50 to 650 °C count as those ends, and without graphite 9 of the 15 precursors didn't decompose below 650 °C. Most of the processes that grew the metal burn the ligands of Ru, Rh or Ir, and none confirms the model's growth from a chloride, or of a silicide or an aluminide. The model also missed our pass mark on published processes for Co, Cu, Ni, Pt, W and four nitrides, with no silicide or aluminide among them. They were listed beforehand, but the model was then changed after runs on closely related cycles, and a few weren't calculated. In rev-vdW-DF2 it grew the metal in 13 of 15 that did (7 if every adsorbate crowds every other, and 4 in RPBE), though two of those were only a Cu precursor's own decomposition. The count stayed at 13 until more of nitrogen's steps were added, which made it 14, but that came after these results had been seen, so the gain is no test. It grew the metal in just 2 of 12 more that had been set aside as poorer tests. It grew a conducting nitride in 2 of 10 that did, and only from 450 °C. Of 28 that gave an oxide, another nitride or nothing, it wrongly grew the conductor in 11 (4 with that crowding), and nothing in 14. With O₂ or O₃ as the only co-reactant, all 12 processes of Co, Cu, Ni and W really gave oxides, but it gave the metal in 7. It was off by a mean 122 K (23% of the absolute temperature; +89 K with its sign) in 11 lowest reported temperatures of growth, most of all on the nitrides, against 79 K for guessing their median. In 11 temperatures of decomposition, many only bounds and none on Cu or Ni, it was off by 264 K (51%; +264 K), or 135 K (26%; +84 K) with graphite, against 66 K. Those figures count as 650 °C the 2 that didn't grow below that, and the 7 that didn't decompose (1 with graphite)."], "members": [{"member": "Ni(111)", "note": "With shared crowding, 125 K. At 175 °C rev-vdW-DF2 favours solid C after Al(CH3)3, by 1.19 eV an atom. The model keeps such atoms on top, for another dose to remove, so a real film may be less pure, or that solid. For this halide the functionals may err downhill. rev-vdW-DF2's enthalpy of NiCl2(g) → Ni(s) + Cl2(g) at 25 °C is 0.29 eV, 63% under CCSD(T)'s 0.78 (which uses the metal's measured sublimation), and optB88-vdW's is near it. So their growth, above all by the precursor alone, may be false or begin too cold. AlCl leaves as fast as its vapour pressure in the model allows at 300 to 375 °C in r²SCAN+rVV10. That rate is an upper bound, and the pressure can be several powers of ten off, so any etching, onset or end of growth there is unsure. In rev-vdW-DF2 NiCl2's dose is over 10,000 times its vapour pressure at 50 to 275 °C, so it would probably just condense there. The model doesn't let it, so any growth there may be false. At 225 to 275 °C in rev-vdW-DF2; 250 to 275 °C in r²SCAN+rVV10; 225 to 275 °C in optB88-vdW growth counts as unlimited only because it's over 30 atoms a nm². It may be saturated, since one layer of Al can reduce about 70 of a monohalide. At 100 °C in rev-vdW-DF2; 300 to 325 °C in r²SCAN+rVV10 the cycles don't settle, but swing, and their mean is given. Such swings need the model's uniform layer, and may not be real.", "rev-vdW-DF2": 25.0, "r²SCAN+rVV10": 25.0, "optB88-vdW": 0.0, "RPBE": 0.0}, {"member": "NiAl(100)", "note": "For this halide the functionals may err downhill. rev-vdW-DF2's enthalpy of NiCl2(g) → Ni(s) + Cl2(g) at 25 °C is 0.29 eV, 63% under CCSD(T)'s 0.78 (which uses the metal's measured sublimation), and optB88-vdW's is near it. So their growth, above all by the precursor alone, may be false or begin too cold. Any metal from the precursor by itself grows at this compound face's rates, though it would soon cover the face, so such growth may be false. In rev-vdW-DF2 NiCl2's dose is over 10,000 times its vapour pressure at 50 to 275 °C, so it would probably just condense there. The model doesn't let it, so any growth there may be false. In rev-vdW-DF2 at 275 to 400 °C a dose converts or removes nearly all of the main solid in the one layer within reach, so with a deeper reach it might go on. Near or below the simulated amounts of C*, DFT's layers rebuild the face or react, so their saturation is unsure, and a real face may go on reacting.", "rev-vdW-DF2": 0.0, "r²SCAN+rVV10": 0.0, "optB88-vdW": 0.0, "RPBE": 0.0}, {"member": "NiAl(110)", "note": "For this halide the functionals may err downhill. rev-vdW-DF2's enthalpy of NiCl2(g) → Ni(s) + Cl2(g) at 25 °C is 0.29 eV, 63% under CCSD(T)'s 0.78 (which uses the metal's measured sublimation), and optB88-vdW's is near it. So their growth, above all by the precursor alone, may be false or begin too cold. Any metal from the precursor by itself grows at this compound face's rates, though it would soon cover the face, so such growth may be false. In rev-vdW-DF2 NiCl2's dose is over 10,000 times its vapour pressure at 50 to 275 °C, so it would probably just condense there. The model doesn't let it, so any growth there may be false. Growth counts as self-limited at 350 to 400 °C in rev-vdW-DF2, but may not be saturated, since at up to 100 K less the deposit rises steeply with a longer dose. At 375 °C in r²SCAN+rVV10 the cycles don't settle, but swing, and their mean is given. Such swings need the model's uniform layer, and may not be real. In rev-vdW-DF2 at 275 to 400 °C a dose converts or removes nearly all of the main solid in the one layer within reach, so with a deeper reach it might go on.", "rev-vdW-DF2": 0.0, "r²SCAN+rVV10": 0.0, "optB88-vdW": 0.0, "RPBE": 0.0}, {"member": "Ni₂Al₃(10-11)", "note": "For this halide the functionals may err downhill. rev-vdW-DF2's enthalpy of NiCl2(g) → Ni(s) + Cl2(g) at 25 °C is 0.29 eV, 63% under CCSD(T)'s 0.78 (which uses the metal's measured sublimation), and optB88-vdW's is near it. So their growth, above all by the precursor alone, may be false or begin too cold. Any metal from the precursor by itself grows at this compound face's rates, though it would soon cover the face, so such growth may be false. In rev-vdW-DF2 NiCl2's dose is over 10,000 times its vapour pressure at 50 to 275 °C, so it would probably just condense there. The model doesn't let it, so any growth there may be false. Growth counts as self-limited at 300 °C in rev-vdW-DF2, though it's unlimited at a lower temperature. Only thresholds tell the two apart, so it may still rise in step with the dose. In rev-vdW-DF2 at 300 to 400 °C a dose converts or removes nearly all of the main solid in the one layer within reach, so with a deeper reach it might go on. Near or below the simulated amounts of C*, DFT's layers rebuild the face or react, so their saturation is unsure, and a real face may go on reacting.", "rev-vdW-DF2": 0.0, "r²SCAN+rVV10": 0.0, "optB88-vdW": 0.0, "RPBE": 0.0}], "agreement": {"margin": 25.0, "all methods but RPBE": {"on_each_member's_sign": {"agree": 0, "disagree": 0, "too_close_to_tell": 4}, "on_each_pair's_order": {"agree": 0, "disagree": 0, "too_close_to_tell": 6}}, "all methods": {"on_each_member's_sign": {"agree": 0, "disagree": 0, "too_close_to_tell": 4}, "on_each_pair's_order": {"agree": 0, "disagree": 0, "too_close_to_tell": 6}}, "r²SCAN+rVV10 against rev-vdW-DF2": {"on_each_member's_sign": {"agree": 0, "disagree": 0, "too_close_to_tell": 4}, "on_each_pair's_order": {"agree": 0, "disagree": 0, "too_close_to_tell": 6}, "mean_difference": 0.0, "mean_absolute_difference_as_percent_of_the_mean_size": null, "mean_absolute_difference_in_changes_between_members_as_percent_of_their_mean_size": null}, "optB88-vdW against rev-vdW-DF2": {"on_each_member's_sign": {"agree": 0, "disagree": 0, "too_close_to_tell": 4}, "on_each_pair's_order": {"agree": 0, "disagree": 0, "too_close_to_tell": 6}, "mean_difference": -6.25, "mean_absolute_difference_as_percent_of_the_mean_size": null, "mean_absolute_difference_in_changes_between_members_as_percent_of_their_mean_size": null}, "RPBE against rev-vdW-DF2": {"on_each_member's_sign": {"agree": 0, "disagree": 0, "too_close_to_tell": 4}, "on_each_pair's_order": {"agree": 0, "disagree": 0, "too_close_to_tell": 6}, "mean_difference": -6.25, "mean_absolute_difference_as_percent_of_the_mean_size": null, "mean_absolute_difference_in_changes_between_members_as_percent_of_their_mean_size": null}}}]}